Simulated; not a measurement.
{"material": "P-3m1 SrZn₂As₂(0001) on P2/c ScTaO₄(010)", "family": "junctions of semiconductors and insulators", "design": {"substrate": "ScTaO4", "film": "SrZn2As2", "fit": 1}, "method": "One abrupt interface between two stoichiometric slabs in vacuum, at 0 K, with the film strained to the substrate. Indices are on the axes of each space group's standard setting. Each crystal was relaxed beforehand in r²SCAN+rVV10 in VASP. The learned potential PET-MAD ranked its faces and endings, and with D3 chose the arrangement, and but for magnetic metals and some other magnets set the film's thinning and inner displacements and each slab's far face, which DFT holds as they are. r²SCAN+rVV10 in our DFT code (PAW, 480 eV, dipole correction) relaxed up to 6 Å on each side of the interface, and the same atoms of each slab alone, for up to three pairs of endings. The values are those of the pair with the highest work of separation less the cost of its two cuts, which is the potential's less what the bare slabs gain in DFT. Band edges are those of the unstrained bulk crystals in HSE06, plus any spin–orbit shift from r²SCAN in VASP, lined up by the atoms' potentials in each slab's middle, and followed to the interface along any field there.", "check_against_measurements": {"summary": "The valence offsets were compared with published measurements on 103 pairs, whatever face was measured, and the conduction offsets on 40, many of them derived from measured gaps. They were 0.91 and 0.93 eV off (root mean square). Half of the valence offsets were within 0.38 eV, but 19 missed by over 1 eV, and the worst by 3.9 eV. Sorted afterwards, those with a face that is said to be made neutral by a partly filled plane, or with a warning of a field, did no better than predicting no change, and those with a gap of over 6 eV were about 1.2 eV off. The work and the dipole are unchecked. About a fifth of the library was added after this comparison: most of its magnets, ordered alloys and semimetals, every crystal of over 24 atoms, and those with Pr, Nd or a noble gas.", "properties": {"valence offset": {"bar": "missed, with a mean error in a change of 0.92 eV, against a bar of 0.35 and 1.76 for predicting no change", "least_change_taken_as_resolved": "0.95 eV"}, "conduction offset": {"bar": "missed, with a mean error in a change of 0.70 eV, against a bar of 0.35 and 1.42 for predicting no change", "least_change_taken_as_resolved": "0.95 eV"}}}, "warnings": ["Nothing tests how far the two crystals would react in time, or whether this interface could be grown. Other faces, endings or oxygen contents can give very different values."], "substrate": {"formula": "ScTaO4", "space_group": "P2/c", "lattice_lengths_A": [4.803, 5.675, 5.108], "face": "(010)", "cells_in_the_ending": 1, "outer_planes_before_relaxing": "O₂, Sc at 0.4 Å, Ta at 1.2 Å, O₂ at 1.6 Å", "on_the_relaxed_bare_face": "each element's outermost atom lies at a depth of 0.0 Å for O, 0.6 Å for Sc and 1.1 Å for Ta", "hse06_gap_eV": 5.79, "r2scan_rvv10_gap_without_spin_orbit_coupling_eV": 4.66, "spin_orbit_coupling_included": true, "bare_ionisation_energy_eV": 8.11, "bare_electron_affinity_eV": 2.32}, "film": {"formula": "SrZn2As2", "space_group": "P-3m1", "lattice_lengths_A": [4.202, 4.202, 7.247], "face": "(0001)", "cells_in_the_ending": 1, "outer_planes_before_relaxing": "Zn, As at 0.7 Å, Sr at 2.7 Å", "on_the_relaxed_bare_face": "each element's outermost atom lies at a depth of 0.0 Å for Zn, 0.4 Å for As and 2.5 Å for Sr", "note": "The lattice lengths are the unstrained crystal's, and the bare levels the strained film's.", "hse06_gap_eV": 1.09, "r2scan_rvv10_gap_without_spin_orbit_coupling_eV": 0.73, "spin_orbit_coupling_included": true, "bare_ionisation_energy_eV": 4.64, "bare_electron_affinity_eV": 3.56}, "fit": "5 cells of SrZn₂As₂(0001) on 3 of ScTaO₄(010), with [1-100] along [10-1], in 73.6 Å² and 244 atoms; the film is strained by +1.2% and −4.9% in the plane and +1.3% along its normal", "values": {"valence_offset_eV": 4.23, "conduction_offset_eV": -0.48, "work_of_separation_J_per_m2": 0.66, "shortest_distance_across_A": 2.13, "interface_dipole_eV": 0.76, "alignment": "straddling (type I), with the lower conduction edge in SrZn₂As₂ and the higher valence edge in SrZn₂As₂"}, "standard_errors": {}, "definitions": {"valence_offset_eV": "The film's valence edge less the substrate's.", "conduction_offset_eV": "The film's conduction edge less the substrate's.", "work_of_separation_J_per_m2": "The energy to part the interface into two relaxed slabs, with the film still strained.", "shortest_distance_across_A": "The shortest distance between an atom of the substrate and one of the film.", "interface_dipole_eV": "How far joining raises the film's levels against the substrate's, from where a common vacuum level puts them."}, "search": ["the learned potential PET-MAD, with D3's dispersion, relaxed 32 placings, and has a work of separation of 0.74 J/m² for this one", "ScTaO₄ ends, before relaxing and in one cell of its face, in O₂, Sc at 0.4 Å, Ta at 1.2 Å, O₂ at 1.6 Å", "SrZn₂As₂ ends, before relaxing and in one cell of its face, in Zn, As at 0.7 Å, Sr at 2.7 Å"], "other_endings": [], "bonding": "shortest distance across 2.13 Å (Zn–O, the film's atom first); contacts within 1.17 times their covalent radii and 0.7 Å of both atoms' shortest: Zn–O 5.4 per nm² at 2.13–2.20 Å, Zn–Sc 1.4 per nm² at 3.05 Å, As–Sc 2.7 per nm² at 3.13–3.30 Å", "structure": {"cell_A": [[4.933, 5.107, 0.0], [-9.477, 5.107, 0.0], [0.0, 0.0, 64.0]], "symbols": "O O Sc Ta O O O O Ta Sc O O O O Sc Ta O O O O Ta Sc O O O O Sc Ta O O O O Ta Sc O O O O Sc Ta O O O O Ta Sc O O O O Sc Ta O O O O Ta Sc O O O O Sc Ta O O O O Ta Sc O O O O Sc Ta O O O O Ta Sc O O O O Sc Ta O O O O Ta Sc O O O O Sc Ta O O O O Ta Sc O O O O Sc Ta O O O O Ta Sc O O O O Sc Ta O O O O Ta Sc O O O O Sc Ta O O O O Ta Sc O O Zn As Sr As Zn Zn As Sr As Zn Zn As Sr As Zn Zn As Sr As Zn Zn As Sr As Zn Zn As Sr As Zn Zn As Sr As Zn Zn As Sr As Zn Zn As Sr As Zn Zn As Sr As Zn Zn As Sr As Zn Zn As Sr As Zn Zn As Sr As Zn Zn As Sr As Zn Zn As Sr As Zn Zn As Sr As Zn Zn As Sr As Zn Zn As Sr As Zn Zn As Sr As Zn Zn As Sr As Zn", "substrate_atoms": 144, "positions_from_the_learned_potential_A": [[-3.38, 7.39, 6.67], [-1.11, 5.39, 6.67], [-4.71, 3.84, 7.28], [-2.25, 6.39, 7.75], [-8.17, 4.84, 8.29], [-1.13, 7.94, 8.29], [-1.2, 5.4, 9.44], [-3.28, 7.38, 9.44], [-7.11, 3.83, 9.9], [0.16, 6.38, 10.66], [-0.93, 8.13, 11.05], [-8.35, 4.64, 11.05], [-3.49, 7.18, 12.33], [-0.99, 5.59, 12.33], [-4.71, 3.83, 12.69], [-2.24, 6.38, 13.51], [-8.13, 4.78, 13.92], [-1.15, 7.99, 13.92], [-1.22, 5.43, 15.12], [-3.26, 7.33, 15.12], [-7.11, 3.83, 15.53], [0.16, 6.38, 16.35], [-0.93, 8.14, 16.71], [-8.35, 4.62, 16.71], [-3.49, 7.18, 18.01], [-0.99, 5.59, 18.01], [-4.71, 3.83, 18.36], [-2.24, 6.38, 19.19], [-8.13, 4.78, 19.6], [-1.15, 7.99, 19.6], [-1.22, 5.43, 20.79], [-3.26, 7.33, 20.79], [-7.11, 3.83, 21.2], [0.16, 6.38, 22.03], [-0.93, 8.14, 22.38], [-8.35, 4.62, 22.38], [-3.51, 7.18, 23.7], [-1.01, 5.58, 23.67], [-4.7, 3.82, 24.01], [-2.28, 6.34, 24.84], [-8.12, 4.79, 25.29], [-1.14, 7.93, 25.24], [-1.18, 5.37, 26.45], [-3.27, 7.32, 26.51], [-2.09, 8.89, 26.85], [0.17, 6.43, 27.46], [-0.88, 8.07, 27.96], [-8.15, 4.68, 28.08], [1.29, 2.29, 6.67], [-5.92, 5.39, 6.67], [-4.58, 8.94, 7.28], [-7.05, 6.39, 7.75], [1.44, 4.84, 8.29], [-5.93, 7.94, 8.29], [-6.01, 5.4, 9.44], [1.39, 2.27, 9.44], [2.5, 3.83, 9.9], [-4.64, 6.38, 10.66], [-5.73, 8.13, 11.05], [1.25, 4.64, 11.05], [1.19, 2.07, 12.33], [-5.8, 5.59, 12.33], [-4.58, 8.94, 12.69], [-7.04, 6.38, 13.51], [1.48, 4.78, 13.92], [-5.95, 7.99, 13.92], [-6.02, 5.43, 15.12], [1.41, 2.23, 15.12], [2.5, 3.83, 15.53], [-4.64, 6.38, 16.35], [-5.73, 8.14, 16.71], [1.25, 4.62, 16.71], [1.19, 2.07, 18.01], [-5.8, 5.59, 18.01], [-4.58, 8.94, 18.36], [-7.04, 6.38, 19.19], [1.48, 4.78, 19.6], [-5.95, 7.99, 19.6], [-6.02, 5.43, 20.79], [1.41, 2.23, 20.79], [2.5, 3.83, 21.2], [-4.64, 6.38, 22.03], [-5.73, 8.14, 22.38], [1.25, 4.62, 22.38], [1.19, 2.08, 23.69], [-5.8, 5.58, 23.69], [-4.58, 8.94, 24.03], [-7.04, 6.39, 24.84], [1.47, 4.82, 25.23], [-5.97, 7.98, 25.28], [-5.96, 5.44, 26.47], [1.36, 2.22, 26.51], [2.42, 3.86, 26.87], [-4.7, 6.42, 27.65], [-5.89, 8.1, 28.08], [1.33, 4.86, 27.97], [-3.51, 2.29, 6.67], [3.69, 5.39, 6.67], [0.09, 3.84, 7.28], [2.55, 6.39, 7.75], [-3.36, 4.84, 8.29], [-1.26, 2.83, 8.29], [3.6, 5.4, 9.44], [-3.41, 2.27, 9.44], [-2.3, 3.83, 9.9], [0.03, 1.28, 10.66], [-1.06, 3.02, 11.05], [-3.55, 4.64, 11.05], [-3.62, 2.07, 12.33], [3.81, 5.59, 12.33], [0.1, 3.83, 12.69], [-2.37, 1.28, 13.51], [-3.33, 4.78, 13.92], [-1.28, 2.88, 13.92], [3.59, 5.43, 15.12], [-3.39, 2.23, 15.12], [-2.3, 3.83, 15.53], [0.03, 1.28, 16.35], [-1.06, 3.04, 16.71], [-3.55, 4.62, 16.71], [-3.62, 2.07, 18.01], [3.81, 5.59, 18.01], [0.1, 3.83, 18.36], [-2.37, 1.28, 19.19], [-3.33, 4.78, 19.6], [-1.28, 2.88, 19.6], [3.59, 5.43, 20.79], [-3.39, 2.23, 20.79], [-2.3, 3.83, 21.2], [0.03, 1.28, 22.03], [-1.06, 3.04, 22.38], [-3.55, 4.62, 22.38], [-3.6, 2.08, 23.67], [3.82, 5.59, 23.67], [0.1, 3.84, 24.0], [-2.34, 1.3, 24.82], [-3.32, 4.75, 25.29], [-1.26, 2.88, 25.28], [3.63, 5.4, 26.43], [-3.38, 2.27, 26.44], [-2.25, 3.81, 26.95], [0.06, 1.12, 27.59], [-1.14, 2.79, 28.09], [-3.39, 4.81, 28.08], [-2.13, 7.11, 57.33], [0.11, 6.4, 56.96], [-1.53, 4.69, 54.83], [-2.08, 7.04, 52.83], [0.16, 6.33, 52.08], [-2.12, 7.08, 50.23], [0.13, 6.38, 49.48], [-1.51, 4.66, 47.49], [-2.08, 7.04, 45.49], [0.16, 6.33, 44.74], [-2.12, 7.08, 42.89], [0.13, 6.38, 42.14], [-1.51, 4.66, 40.14], [-2.08, 7.04, 38.15], [0.16, 6.33, 37.4], [-2.12, 7.08, 35.55], [0.12, 6.37, 34.82], [-1.52, 4.61, 32.85], [-2.09, 6.96, 30.74], [0.18, 6.21, 30.55], [4.54, 5.07, 57.33], [-7.62, 4.35, 56.96], [-4.33, 7.75, 54.83], [4.59, 5.0, 52.83], [-7.58, 4.29, 52.08], [4.56, 5.04, 50.23], [-7.61, 4.33, 49.48], [-4.31, 7.73, 47.49], [4.59, 5.0, 45.49], [-7.58, 4.29, 44.74], [4.56, 5.04, 42.89], [-7.61, 4.33, 42.14], [-4.31, 7.73, 40.14], [4.59, 5.0, 38.15], [-7.58, 4.29, 37.4], [4.56, 5.04, 35.55], [-7.62, 4.32, 34.8], [-4.31, 7.73, 32.69], [4.57, 5.1, 30.72], [-7.61, 4.3, 30.08], [-6.0, 6.09, 57.33], [-3.76, 5.38, 56.96], [-5.39, 3.67, 54.83], [-5.95, 6.02, 52.83], [-3.71, 5.31, 52.08], [-5.99, 6.06, 50.23], [-3.74, 5.36, 49.48], [-5.38, 3.64, 47.49], [-5.95, 6.02, 45.49], [-3.71, 5.31, 44.74], [-5.99, 6.06, 42.89], [-3.74, 5.36, 42.14], [-5.38, 3.64, 40.14], [-5.95, 6.02, 38.15], [-3.71, 5.31, 37.4], [-5.99, 6.06, 35.55], [-3.75, 5.36, 34.81], [-5.42, 3.64, 32.77], [-5.85, 5.95, 30.58], [-3.58, 5.09, 30.16], [-3.2, 3.02, 57.33], [-0.95, 2.31, 56.96], [2.34, 5.71, 54.83], [-3.15, 2.95, 52.83], [-0.91, 2.25, 52.08], [-3.18, 3.0, 50.23], [-0.94, 2.29, 49.48], [2.36, 5.69, 47.49], [-3.15, 2.95, 45.49], [-0.91, 2.25, 44.74], [-3.18, 3.0, 42.89], [-0.94, 2.29, 42.14], [2.36, 5.69, 40.14], [-3.15, 2.95, 38.15], [-0.91, 2.25, 37.4], [-3.18, 3.0, 35.55], [-0.91, 2.28, 34.83], [2.42, 5.64, 32.89], [-3.16, 2.84, 30.95], [-0.94, 2.41, 30.2], [0.67, 4.05, 57.33], [2.92, 3.33, 56.96], [1.28, 1.63, 54.83], [0.72, 3.98, 52.83], [2.96, 3.27, 52.08], [0.69, 4.02, 50.23], [2.93, 3.31, 49.48], [1.29, 1.6, 47.49], [0.72, 3.98, 45.49], [2.96, 3.27, 44.74], [0.69, 4.02, 42.89], [2.93, 3.31, 42.14], [1.29, 1.6, 40.14], [0.72, 3.98, 38.15], [2.96, 3.27, 37.4], [0.69, 4.02, 35.55], [2.94, 3.29, 34.82], [1.36, 1.55, 32.74], [0.81, 3.91, 30.94], [3.06, 3.26, 30.09]], "relaxed_positions_A": [[-3.38, 7.39, 6.67], [-1.11, 5.39, 6.67], [-4.71, 3.84, 7.28], [-2.25, 6.39, 7.75], [-8.17, 4.84, 8.29], [-1.13, 7.94, 8.29], [-1.2, 5.4, 9.44], [-3.28, 7.38, 9.44], [-7.11, 3.83, 9.9], [0.16, 6.38, 10.66], [-0.93, 8.13, 11.05], [-8.35, 4.64, 11.05], [-3.49, 7.18, 12.33], [-0.99, 5.59, 12.33], [-4.71, 3.83, 12.69], [-2.24, 6.38, 13.51], [-8.13, 4.78, 13.92], [-1.15, 7.99, 13.92], [-1.22, 5.43, 15.12], [-3.26, 7.33, 15.12], [-7.11, 3.83, 15.53], [0.16, 6.38, 16.35], [-0.93, 8.14, 16.71], [-8.35, 4.62, 16.71], [-3.49, 7.18, 18.01], [-0.99, 5.59, 18.01], [-4.71, 3.83, 18.36], [-2.24, 6.38, 19.19], [-8.13, 4.78, 19.6], [-1.15, 7.99, 19.6], [-1.22, 5.43, 20.79], [-3.26, 7.33, 20.79], [-7.11, 3.83, 21.2], [0.16, 6.38, 22.03], [-0.93, 8.14, 22.38], [-8.35, 4.62, 22.38], [-3.5, 7.17, 23.7], [-1.01, 5.58, 23.68], [-4.7, 3.82, 24.03], [-2.27, 6.35, 24.86], [-8.12, 4.79, 25.26], [-1.15, 7.95, 25.22], [-1.17, 5.4, 26.47], [-3.27, 7.31, 26.52], [-2.09, 8.9, 26.85], [0.17, 6.43, 27.54], [-0.86, 8.11, 27.94], [-8.15, 4.68, 28.07], [1.29, 2.29, 6.67], [-5.92, 5.39, 6.67], [-4.58, 8.94, 7.28], [-7.05, 6.39, 7.75], [1.44, 4.84, 8.29], [-5.93, 7.94, 8.29], [-6.01, 5.4, 9.44], [1.39, 2.27, 9.44], [2.5, 3.83, 9.9], [-4.64, 6.38, 10.66], [-5.73, 8.13, 11.05], [1.25, 4.64, 11.05], [1.19, 2.07, 12.33], [-5.8, 5.59, 12.33], [-4.58, 8.94, 12.69], [-7.04, 6.38, 13.51], [1.48, 4.78, 13.92], [-5.95, 7.99, 13.92], [-6.02, 5.43, 15.12], [1.41, 2.23, 15.12], [2.5, 3.83, 15.53], [-4.64, 6.38, 16.35], [-5.73, 8.14, 16.71], [1.25, 4.62, 16.71], [1.19, 2.07, 18.01], [-5.8, 5.59, 18.01], [-4.58, 8.94, 18.36], [-7.04, 6.38, 19.19], [1.48, 4.78, 19.6], [-5.95, 7.99, 19.6], [-6.02, 5.43, 20.79], [1.41, 2.23, 20.79], [2.5, 3.83, 21.2], [-4.64, 6.38, 22.03], [-5.73, 8.14, 22.38], [1.25, 4.62, 22.38], [1.19, 2.08, 23.68], [-5.8, 5.58, 23.68], [-4.58, 8.94, 24.05], [-7.04, 6.39, 24.85], [1.48, 4.81, 25.22], [-5.97, 7.99, 25.25], [-5.96, 5.46, 26.46], [1.37, 2.21, 26.51], [2.43, 3.85, 26.87], [-4.7, 6.41, 27.68], [-5.87, 8.1, 28.07], [1.34, 4.84, 27.96], [-3.51, 2.29, 6.67], [3.69, 5.39, 6.67], [0.09, 3.84, 7.28], [2.55, 6.39, 7.75], [-3.36, 4.84, 8.29], [-1.26, 2.83, 8.29], [3.6, 5.4, 9.44], [-3.41, 2.27, 9.44], [-2.3, 3.83, 9.9], [0.03, 1.28, 10.66], [-1.06, 3.02, 11.05], [-3.55, 4.64, 11.05], [-3.62, 2.07, 12.33], [3.81, 5.59, 12.33], [0.1, 3.83, 12.69], [-2.37, 1.28, 13.51], [-3.33, 4.78, 13.92], [-1.28, 2.88, 13.92], [3.59, 5.43, 15.12], [-3.39, 2.23, 15.12], [-2.3, 3.83, 15.53], [0.03, 1.28, 16.35], [-1.06, 3.04, 16.71], [-3.55, 4.62, 16.71], [-3.62, 2.07, 18.01], [3.81, 5.59, 18.01], [0.1, 3.83, 18.36], [-2.37, 1.28, 19.19], [-3.33, 4.78, 19.6], [-1.28, 2.88, 19.6], [3.59, 5.43, 20.79], [-3.39, 2.23, 20.79], [-2.3, 3.83, 21.2], [0.03, 1.28, 22.03], [-1.06, 3.04, 22.38], [-3.55, 4.62, 22.38], [-3.6, 2.08, 23.67], [3.82, 5.59, 23.67], [0.1, 3.84, 24.03], [-2.34, 1.3, 24.84], [-3.31, 4.75, 25.28], [-1.26, 2.88, 25.27], [3.64, 5.41, 26.44], [-3.38, 2.25, 26.45], [-2.26, 3.81, 26.95], [0.06, 1.13, 27.62], [-1.14, 2.8, 28.08], [-3.4, 4.79, 28.07], [-2.15, 7.1, 57.34], [0.1, 6.39, 56.96], [-1.54, 4.68, 54.83], [-2.1, 7.03, 52.84], [0.14, 6.32, 52.09], [-2.13, 7.07, 50.23], [0.11, 6.37, 49.49], [-1.53, 4.65, 47.49], [-2.1, 7.03, 45.5], [0.14, 6.32, 44.75], [-2.13, 7.07, 42.89], [0.11, 6.37, 42.14], [-1.53, 4.65, 40.15], [-2.1, 7.03, 38.16], [0.14, 6.32, 37.4], [-2.13, 7.07, 35.55], [0.11, 6.36, 34.82], [-1.54, 4.58, 32.88], [-2.12, 6.95, 30.66], [0.14, 6.18, 30.58], [4.52, 5.06, 57.34], [-7.64, 4.34, 56.96], [-4.35, 7.74, 54.83], [4.57, 4.99, 52.84], [-7.6, 4.28, 52.09], [4.54, 5.03, 50.23], [-7.63, 4.32, 49.49], [-4.33, 7.72, 47.49], [4.57, 4.99, 45.5], [-7.6, 4.28, 44.75], [4.54, 5.03, 42.89], [-7.63, 4.32, 42.14], [-4.33, 7.72, 40.15], [4.57, 4.99, 38.16], [-7.6, 4.28, 37.4], [4.54, 5.03, 35.55], [-7.64, 4.31, 34.8], [-4.32, 7.69, 32.73], [4.55, 5.1, 30.7], [-7.64, 4.28, 30.1], [-6.02, 6.08, 57.34], [-3.77, 5.36, 56.96], [-5.41, 3.66, 54.83], [-5.97, 6.01, 52.84], [-3.73, 5.3, 52.09], [-6.0, 6.05, 50.23], [-3.76, 5.34, 49.49], [-5.4, 3.63, 47.49], [-5.97, 6.01, 45.5], [-3.73, 5.3, 44.75], [-6.0, 6.05, 42.89], [-3.76, 5.34, 42.14], [-5.4, 3.63, 40.15], [-5.97, 6.01, 38.16], [-3.73, 5.3, 37.4], [-6.0, 6.05, 35.55], [-3.77, 5.34, 34.8], [-5.42, 3.62, 32.81], [-5.87, 5.94, 30.55], [-3.62, 5.07, 30.18], [-3.21, 3.01, 57.34], [-0.97, 2.3, 56.96], [2.33, 5.7, 54.83], [-3.16, 2.94, 52.84], [-0.92, 2.24, 52.09], [-3.2, 2.99, 50.23], [-0.96, 2.28, 49.49], [2.34, 5.68, 47.49], [-3.16, 2.94, 45.5], [-0.92, 2.24, 44.75], [-3.2, 2.99, 42.89], [-0.96, 2.28, 42.14], [2.34, 5.68, 40.15], [-3.16, 2.94, 38.16], [-0.92, 2.24, 37.4], [-3.2, 2.99, 35.55], [-0.93, 2.26, 34.83], [2.4, 5.62, 32.91], [-3.2, 2.81, 30.9], [-0.96, 2.38, 30.23], [0.66, 4.03, 57.34], [2.9, 3.32, 56.96], [1.26, 1.62, 54.83], [0.7, 3.96, 52.84], [2.95, 3.26, 52.09], [0.67, 4.01, 50.23], [2.91, 3.3, 49.49], [1.28, 1.59, 47.49], [0.7, 3.96, 45.5], [2.95, 3.26, 44.75], [0.67, 4.01, 42.89], [2.91, 3.3, 42.14], [1.28, 1.59, 40.15], [0.7, 3.96, 38.16], [2.95, 3.26, 37.4], [0.67, 4.01, 35.55], [2.93, 3.27, 34.81], [1.33, 1.54, 32.78], [0.79, 3.89, 30.93], [3.04, 3.25, 30.11]], "largest_force_eV_per_A": 0.01}, "run_times": ["structure search with the learned potential PET-MAD and D3 (244 atoms): 323 s on 16 vCPUs (AMD EPYC).", "r²SCAN+rVV10 potentials and edges of a bulk crystal in our DFT code, 2 runs (5 to 12 atoms): 5 s each on 16 vCPUs (AMD EPYC).", "HSE06 band edges of a bulk crystal in our DFT code, 2 runs (5 to 12 atoms): 7 to 11 s each on 16 vCPUs (AMD EPYC).", "r²SCAN+rVV10 relaxation of a slab in our DFT code, 3 runs (100 to 244 atoms): 48 to 1,058 s each on 16 vCPUs (AMD EPYC).", "r²SCAN+rVV10 single point of a slab in our DFT code, 3 runs (100 to 244 atoms): 47 to 330 s each on 16 vCPUs (AMD EPYC)."]}